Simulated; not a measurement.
{"series": "Adsorption of Ta(NMe2)5 on β-Ga₂O₃(010)", "what_changes": "how the surface is ended", "about": "These values are gathered from the members' own records, and the series may have further members that aren't given here. A pair of members is compared in the methods that have both. The methods disagree on it if two put it in opposite orders, each by more than any stated margin, and it's otherwise too close to tell if one is within that margin. Signs are counted likewise. A percentage is null where the mean size is within the margin. Agreement between methods doesn't show that they're right.", "quantities": [{"quantity": "adsorption energy, in eV", "methods_and_checks": ["Plane-wave PAW DFT, with one adsorbate in a periodic slab's cell. A learned potential proposed the poses, r²SCAN+rVV10 relaxed the best, and the other functionals took its lowest structure, which they relaxed again on metals and left as it was elsewhere, so another form may be lower in them. Each value is for the lowest structure found in which the adsorbate stays whole, counted from the clean slab and the free adsorbate, and is negative for binding. A member that reacted in every start, or in effect in its lowest structure, is missing. Reactions weren't searched for and no barrier was calculated, so a member with no remark on a lower product may be only metastable too. Members can also differ in their cell, as each one's coverage shows, and unlike surfaces in their slab's thickness and in how fully they're ended."], "members": [{"member": "bare β-Ga₂O₃(010)", "note": "0.7 per nm²; Ta bonded to the surface's O at 2.08 Å, with 2 Ta–N bonds much stretched; counted from a metastable form of the clean slab; the search also met a lower product of a reaction, at -5.59 eV in r²SCAN+rVV10; its class is unchecked against measurements; its own record has a doubt", "r²SCAN+rVV10": -3.5, "rev-vdW-DF2": -2.75, "RPBE-D3": -2.51, "HSE06-D3": -3.49, "ωB97M-V": -3.66}, {"member": "fluorinated β-Ga₂O₃(010), with 2.9 terminal F and 8.7 bridging F per nm²", "note": "0.7 per nm²; Ta bonded to the surface's F at 2.15 Å, with 1 Ta–N bond much stretched, with 1 Ga–F bond of the slab opened; counted from a metastable form of the clean slab; its class is unchecked against measurements; its own record has a doubt", "r²SCAN+rVV10": -2.99, "rev-vdW-DF2": -2.41, "RPBE-D3": -2.17, "HSE06-D3": -2.81, "ωB97M-V": -3.0}, {"member": "hydroxylated β-Ga₂O₃(010), with 5.8 terminal OH and 5.8 bridging OH per nm²", "note": "0.7 per nm²; hydrogen-bonded; counted from a metastable form of the clean slab; its class is unchecked against measurements", "r²SCAN+rVV10": -1.16, "rev-vdW-DF2": -0.88, "RPBE-D3": -0.98, "HSE06-D3": -1.1, "ωB97M-V": -1.19}], "agreement": {"margin": 0.05, "all methods": {"on_each_member's_sign": {"agree": 3, "disagree": 0}, "on_each_pair's_order": {"agree": 3, "disagree": 0}}, "rev-vdW-DF2 against r²SCAN+rVV10": {"on_each_member's_sign": {"agree": 3, "disagree": 0}, "on_each_pair's_order": {"agree": 3, "disagree": 0}, "mean_difference": 0.537, "mean_absolute_difference_as_percent_of_the_mean_size": 21.0, "mean_absolute_difference_in_changes_between_members_as_percent_of_their_mean_size": 20.1}, "RPBE-D3 against r²SCAN+rVV10": {"on_each_member's_sign": {"agree": 3, "disagree": 0}, "on_each_pair's_order": {"agree": 3, "disagree": 0}, "mean_difference": 0.663, "mean_absolute_difference_as_percent_of_the_mean_size": 26.0, "mean_absolute_difference_in_changes_between_members_as_percent_of_their_mean_size": 34.6}, "HSE06-D3 against r²SCAN+rVV10": {"on_each_member's_sign": {"agree": 3, "disagree": 0}, "on_each_pair's_order": {"agree": 3, "disagree": 0}, "mean_difference": 0.0833, "mean_absolute_difference_as_percent_of_the_mean_size": 3.3, "mean_absolute_difference_in_changes_between_members_as_percent_of_their_mean_size": 7.3}, "ωB97M-V against r²SCAN+rVV10": {"on_each_member's_sign": {"agree": 3, "disagree": 0}, "on_each_pair's_order": {"agree": 3, "disagree": 0}, "mean_difference": -0.0667, "mean_absolute_difference_as_percent_of_the_mean_size": 2.6, "mean_absolute_difference_in_changes_between_members_as_percent_of_their_mean_size": 6.4}}}]}